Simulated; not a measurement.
{"property": "cleavage with guests", "host": "Cu", "host_structure": "fcc", "plane": "(1 1 1)", "guest": "Pd on Cu sites", "coverage": "4.52 per nm², which is 1 in 4 of the plane's own cells", "series": ["The cleavage of fcc Cu on (1 1 1), with guests on Cu sites, 1 in 4 cells", "The cleavage of fcc Cu on (1 1 1), with Pd on Cu sites"], "definition": "The guests lie in an ordered sheet at the cut. The work of separation is the energy to part the crystal at a cut, per unit area, and so is the sum of the two new faces' energies. The rigid one moves the two sides apart with no atom relaxed, and the traction is its slope with the opening. The relaxed work's change for each guest is the guest's energy on the new face less that in the crystal, which is the segregation energy in Rice and Wang's theory of embrittlement. A negative one weakens the crystal. The number of guests is fixed, as in a fast fracture, and every cell is neutral. The relaxed work takes them from their lowest form in the crystal to their lowest on a face, and the rigid one parts the crystal as it has relaxed around them. The rigid values are those of one cut. The cut one layer further along, or one that leaves the guests on the other half, can be weaker. Other defects of the same atoms in the crystal, such as an interstitial guest beside a vacancy, weren't searched, and may be lower. The z axis is the plane's normal, so a slab's upper face is (1 1 1).", "method": "r²SCAN in VASP 6.6.1 (a patched build), on 28 sites that are 14.4 Å thick, in a cell of 5.05 × 5.05 Å at 60°, with about 12.5 Å of vacuum once they're apart. The learned potential PET-MAD ranked the plane's cuts, of which r²SCAN's lowest was taken, and searched the clean faces for a reconstruction in this cell. It then relaxed the guest from the faces' outermost Cu sites, and from each sort of Cu site in the crystal, in 22 relaxations. r²SCAN relaxed the lowest forms, and every value and structure here is DFT's. In the crystal the plane's lattice and the cell's lean were held, and its height relaxed on the coarser mesh, so the traction at no opening isn't quite zero. Moments were tried with the guest in the crystal and on a face. Proposed forms in which a layer peels off, or a whole dense plane of a clean face slides onto other sites, were left out, since in a metastable crystal they begin another phase. The slab's middle, with 4 of its atoms, was held as in the crystal. The rest was relaxed on 36 k-points, and the energy is on 108 k-points, with Methfessel–Paxton smearing of 0.3 eV and, where its faces differ, a dipole correction. A relaxation had that only if the slab has a gap and its two vacuum levels differ by over 1 eV. The closed cell has the same points in the plane, and its cut was opened by lengthening its third vector, with fewer points along that as it opens, which can move the curve's tail by up to 3% of the work. All values are from plane waves to 600 eV and the PAW datasets Cu_GW and Pd_sv_GW. Stresses were corrected for the basis's Pulay stress. The clean cells were run without spin. PBEsol, RPBE and r²SCAN+rVV10 repeated the key energies, and the traction at r²SCAN's peak, as single points on its structures, strained to their own lattices, but for r²SCAN+rVV10, which is on r²SCAN's. The other functionals had the starting moments of r²SCAN's magnetic states, and tried no others. Bader's charges are from critic2. Neighbours are listed out to 3.08 Å, or to 1.22 times the nearest one's distance if that is more, and gaps are those on the k-mesh. There is no spin–orbit coupling, zero-point motion or temperature.", "known_errors": "On the cases calculated so far, the main method missed its check against published measurements, most of them taken from abstracts or at second hand: against solutes' measured enthalpies of segregation to elements' surfaces, the sign was right in 63 of 69. The size was off by 85% (0.33 eV) at the median of 30, and typically 1.7 times the measured one, and the order was right in 87% of the pairs whose measurements differ by over 30%. In a few tests, a finer k-mesh, a thicker slab or single points in a second code, our DFT code, moved a guest's change in the relaxed work by about 0.01 eV, or under 1% of its cell's work. A harder search of 9 random cases moved none by over 0.01 eV. Those forms are included, but a face, or a guest on a site, may have a lower one too. The changes in the rigid work and the traction depend far more on the guest's form, and on how it lies to the cut: with N in AlN, two equally low forms give the first as 0.0 and −1.0 eV. ", "change_in_the_relaxed_work_eV_per_guest": {"r2SCAN": -0.14, "PBEsol": -0.09, "RPBE": -0.08, "r2SCAN+rVV10": -0.12}, "agreement_on_that_change": "The methods agree on the sign. They span 0.06 eV, or 56% of their mean size.", "change_in_the_relaxed_work_percent": {"r2SCAN": -3.3, "PBEsol": -2.1, "RPBE": -2.5, "r2SCAN+rVV10": -2.3}, "change_in_the_rigid_work_eV_per_guest": {"r2SCAN": -0.13, "PBEsol": -0.08, "RPBE": -0.07, "r2SCAN+rVV10": -0.1}, "change_in_the_peak_traction_percent": {"r2SCAN": -2.5, "PBEsol": 0.1, "RPBE": 0.4, "r2SCAN+rVV10": -1.8}, "agreement_on_the_traction's_change": "A method is within 1.5 percentage points of zero, so the sign is unsure. The methods span 2.9 percentage points, or 242% of their mean size.", "relaxed_work_of_separation_J_per_m2": {"with_guests": {"r2SCAN": 3.04, "PBEsol": 3.22, "RPBE": 2.17, "r2SCAN+rVV10": 3.64}, "clean": {"r2SCAN": 3.14, "PBEsol": 3.29, "RPBE": 2.22, "r2SCAN+rVV10": 3.72}}, "peak_traction_GPa": {"with_guests": {"r2SCAN": 21.7, "PBEsol": 23.7, "RPBE": 17.4, "r2SCAN+rVV10": 23.6}, "clean": {"r2SCAN": 22.2, "PBEsol": 23.7, "RPBE": 17.3, "r2SCAN+rVV10": 24.0}}, "cut": {"bonds_broken_in_the_cell": "12 Cu–Cu of 2.53 Å", "outermost_atoms": "4 Cu on both faces", "gap_between_its_atomic_planes_ang": 2.06}, "perfect_crystal_r2SCAN": {"space_group": "Fm-3m (225)", "conventional_cell_to_which_the_indices_refer": {"a_ang": 3.573}, "atoms": [{"element": "Cu", "neighbours_ang": "12 Cu at 2.527", "bader_charge_e": 0.0}]}, "guest_in_the_crystal_r2SCAN": {"distance_from_the_cut's_middle_ang": 1.06, "neighbours_ang": "6 Cu at 2.527, 6 Cu at 2.588", "bader_charge_e": -0.42, "expansion_along_the_normal_ang": 0.1, "starts_on_the_coarser_mesh": [{"start": "one of the search's", "ended": "as the one given"}], "structure": {"cell_ang": [[5.053, 0.0, 0.0], [2.527, 4.376, 0.0], [-2.527, -1.459, 14.537]], "atoms_ang": ["Cu 1.263 0.729 1.053", "Cu 2.524 1.457 3.138", "Cu 3.790 2.188 5.195", "Cu 5.052 2.917 7.259", "Cu 6.317 3.647 9.312", "Cu 7.568 4.370 11.370", "Cu 2.515 2.924 1.090", "Cu 3.790 3.650 3.138", "Cu 5.052 4.377 5.201", "Cu 6.317 5.107 7.259", "Cu 7.577 5.837 9.322", "Cu 8.844 6.578 11.370", "Cu 10.107 7.294 13.499", "Cu 3.790 0.716 1.090", "Cu 5.056 1.457 3.138", "Cu 6.317 2.187 5.201", "Cu 7.581 2.917 7.259", "Cu 8.844 3.644 9.322", "Cu 10.119 4.370 11.370", "Cu 11.370 5.106 13.499", "Cu 5.065 2.924 1.090", "Cu 6.317 3.647 3.148", "Cu 7.581 4.377 5.201", "Cu 8.844 5.106 7.266", "Cu 10.110 5.837 9.322", "Cu 11.370 6.565 11.407", "Cu 12.634 7.294 13.499", "Pd 8.844 5.106 13.499"]}}, "guest_on_a_face_r2SCAN": {"face": "upper", "height_over_the_host's_outermost_atom_ang": 0.07, "neighbours_ang": "6 Cu at 2.528, 3 Cu at 2.591", "bader_charge_e": -0.39, "work_function_eV": {"upper_face": 4.87, "lower_face": 4.85}, "starts_on_the_coarser_mesh": [{"start": "one of the search's", "ended": "as the one given"}], "structure": {"cell_ang": [[5.053, 0.0, 0.0], [2.527, 4.376, 0.0], [0.0, 0.0, 24.9]], "atoms_ang": ["Cu 1.264 0.729 6.285", "Cu 2.527 1.458 8.331", "Cu 3.791 2.188 10.381", "Cu 5.054 2.917 12.439", "Cu 6.317 3.646 14.502", "Cu 7.578 4.374 16.550", "Cu 2.528 2.917 6.284", "Cu 3.791 3.646 8.331", "Cu 5.053 4.376 10.382", "Cu 6.317 5.105 12.439", "Cu 7.579 5.836 14.495", "Cu 8.844 6.568 16.550", "Cu 10.107 7.294 18.616", "Cu 3.791 0.729 6.284", "Cu 5.054 1.458 8.331", "Cu 6.317 2.187 10.382", "Cu 7.581 2.917 12.439", "Cu 8.844 3.644 14.495", "Cu 10.111 4.374 16.550", "Cu 11.371 5.104 18.616", "Cu 5.054 2.917 6.284", "Cu 6.317 3.646 8.332", "Cu 7.582 4.376 10.382", "Cu 8.844 5.105 12.439", "Cu 10.110 5.836 14.495", "Cu 11.371 6.564 16.563", "Cu 12.635 7.294 18.616", "Pd 8.844 5.105 18.690"]}}, "clean_slab_r2SCAN": {"work_function_eV": 4.85, "largest_move_from_the_crystal's_sites_ang": 0.03}, "rigid_opening_with_guests_r2SCAN": {"columns": ["opening_ang", "energy_J_per_m2", "traction_GPa"], "rows": ["0 | 0.0 | 0.47", "0.25 | 0.285 | 18.5", "0.45 | 0.702 | 21.7", "0.65 | 1.132 | 20.6", "0.9 | 1.605 | 17.0", "1.4 | 2.272 | 10.0", "2.2 | 2.789 | 3.73", "apart | 3.056 | –"]}, "rigid_opening_clean_r2SCAN": {"columns": ["opening_ang", "energy_J_per_m2", "traction_GPa"], "rows": ["0 | 0.0 | -0.19", "0.25 | 0.274 | 18.7", "0.45 | 0.694 | 22.2", "0.65 | 1.133 | 21.2", "0.9 | 1.622 | 17.8", "1.4 | 2.318 | 10.5", "2.2 | 2.866 | 4.09", "apart | 3.148 | –"]}, "run_times": ["r²SCAN relaxation of the crystal, in VASP (1 atoms): 227 s on 16 vCPUs (AMD EPYC).", "a search of cuts and their faces on the learned potential PET-MAD (7 atoms): 66 s on 16 vCPUs (Intel Xeon).", "r²SCAN relaxation of a slab, in VASP (7 atoms): 104 s on 16 vCPUs (AMD EPYC).", "r²SCAN relaxation of a slab, from a shake, in VASP (7 atoms): 236 s on 16 vCPUs (AMD EPYC).", "a search of faces in a wider cell on the learned potential PET-MAD (28 atoms): 185 s on 16 vCPUs (AMD EPYC).", "r²SCAN relaxation of a slab, in VASP, 2 runs (28 atoms): 208 to 1,636 s each on 32 vCPUs (AMD EPYC).", "r²SCAN relaxation of a slab, from a shake, in VASP (28 atoms): 1,334 s on 32 vCPUs (AMD EPYC).", "a search of a guest's sites on the learned potential PET-MAD (28 atoms): 115 s on 16 vCPUs (AMD EPYC).", "r²SCAN single point of the closed cell, in VASP, 3 runs (28 atoms): 262 to 1,149 s each on 32 vCPUs (AMD EPYC, Intel Xeon).", "r²SCAN single point of a slab, in VASP, 4 runs (28 atoms): 342 to 1,654 s each on 32 vCPUs (AMD EPYC, Intel Xeon).", "r²SCAN single point of a partly opened cut, in VASP, 12 runs (28 atoms): 322 to 639 s each on 32 vCPUs (AMD EPYC, Intel Xeon).", "PBEsol relaxation of the crystal, in VASP (1 atoms): 38 s on 16 vCPUs (AMD EPYC).", "PBEsol single point of the closed cell, in VASP, 2 runs (28 atoms): 480 to 688 s each on 32 vCPUs (AMD EPYC).", "PBEsol single point of a slab, in VASP, 4 runs (28 atoms): 281 to 407 s each on 32 vCPUs (AMD EPYC).", "PBEsol single point of a partly opened cut, in VASP, 2 runs (28 atoms): 206 to 262 s each on 32 vCPUs (AMD EPYC).", "RPBE relaxation of the crystal, in VASP (1 atoms): 43 s on 16 vCPUs (AMD EPYC).", "RPBE single point of the closed cell, in VASP, 2 runs (28 atoms): 441 to 472 s each on 32 vCPUs (AMD EPYC).", "RPBE single point of a slab, in VASP, 4 runs (28 atoms): 289 to 414 s each on 32 vCPUs (AMD EPYC).", "RPBE single point of a partly opened cut, in VASP, 2 runs (28 atoms): 268 to 490 s each on 32 vCPUs (AMD EPYC, Intel Xeon).", "r²SCAN+rVV10 single point of the closed cell, in VASP, 2 runs (28 atoms): 704 to 982 s each on 32 vCPUs (AMD EPYC).", "r²SCAN+rVV10 single point of a slab, in VASP, 4 runs (28 atoms): 476 to 719 s each on 32 vCPUs (AMD EPYC, Intel Xeon).", "r²SCAN+rVV10 single point of a partly opened cut, in VASP, 2 runs (28 atoms): 475 to 757 s each on 32 vCPUs (AMD EPYC).", "r²SCAN trial of moments, in VASP, 2 runs (28 atoms): 449 to 558 s each on 32 vCPUs (AMD EPYC).", "r²SCAN relaxation of the crystal with its guest, in VASP (28 atoms): 466 s on 32 vCPUs (Intel Xeon)."]}